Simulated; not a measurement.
{"material": "F-43m YNiBi(110) on Fd-3m La₂Zr₂O₇(110)", "family": "junctions of semiconductors and insulators", "design": {"substrate": "La2Zr2O7", "film": "YNiBi", "fit": 1}, "method": "One abrupt interface between two stoichiometric slabs in vacuum, at 0 K, with the film strained to the substrate. Indices are on the axes of each space group's standard setting. Each crystal was relaxed beforehand in r²SCAN+rVV10 in VASP. The learned potential PET-MAD ranked its faces and endings, and with D3 chose the arrangement, and but for magnetic metals and some other magnets set the film's thinning and inner displacements and each slab's far face, which DFT holds as they are. r²SCAN+rVV10 in our DFT code (PAW, 480 eV, dipole correction) relaxed up to 6 Å on each side of the interface, and the same atoms of each slab alone, for up to three pairs of endings. The values are those of the pair with the highest work of separation less the cost of its two cuts, which is the potential's less what the bare slabs gain in DFT. Band edges are those of the unstrained bulk crystals in HSE06, plus any spin–orbit shift from r²SCAN in VASP, lined up by the atoms' potentials in each slab's middle, and followed to the interface along any field there.", "check_against_measurements": {"summary": "The valence offsets were compared with published measurements on 103 pairs, whatever face was measured, and the conduction offsets on 40, many of them derived from measured gaps. They were 0.91 and 0.93 eV off (root mean square). Half of the valence offsets were within 0.38 eV, but 19 missed by over 1 eV, and the worst by 3.9 eV. Sorted afterwards, those with a face that is said to be made neutral by a partly filled plane, or with a warning of a field, did no better than predicting no change, and those with a gap of over 6 eV were about 1.2 eV off. The work and the dipole are unchecked. About a fifth of the library was added after this comparison: most of its magnets, ordered alloys and semimetals, every crystal of over 24 atoms, and those with Pr, Nd or a noble gas.", "properties": {"valence offset": {"bar": "missed, with a mean error in a change of 0.92 eV, against a bar of 0.35 and 1.76 for predicting no change", "least_change_taken_as_resolved": "0.95 eV"}, "conduction offset": {"bar": "missed, with a mean error in a change of 0.70 eV, against a bar of 0.35 and 1.42 for predicting no change", "least_change_taken_as_resolved": "0.95 eV"}}}, "known_limit": "Our DFT code often warns that a k-mesh, which is shifted off Γ, lacks the crystal's symmetry. For 107 bulk crystals with that warning, the HSE06 gaps were within 0.1 eV of VASP's. Its effect on the slabs is untested.", "warnings": ["Spin–orbit coupling may close or invert YNiBi's gap, which these edges don't allow for, so they may be out by a few tenths of an eV.", "Nothing tests how far the two crystals would react in time, or whether this interface could be grown. Other faces, endings or oxygen contents can give very different values."], "caution": "Some of these results are doubtful; see the notes after them.", "substrate": {"formula": "La2Zr2O7", "space_group": "Fd-3m", "lattice_lengths_A": [10.784, 10.784, 10.784], "face": "(110)", "cells_in_the_ending": 1, "outer_planes_before_relaxing": "O₂, LaZr at 0.3 Å, O₂ at 0.7 Å, La₂Zr₂O₆ at 2.2 Å (the cut goes through a plane of O₄, and leaves it partly filled, with O₂)", "on_the_relaxed_bare_face": "each element's outermost atom lies at a depth of 0.0 Å for O, 0.2 Å for La and 0.3 Å for Zr", "hse06_gap_eV": 5.55, "r2scan_rvv10_gap_without_spin_orbit_coupling_eV": 4.49, "spin_orbit_coupling_included": true, "bare_ionisation_energy_eV": 6.64, "bare_electron_affinity_eV": 1.1}, "film": {"formula": "YNiBi", "space_group": "F-43m", "lattice_lengths_A": [6.427, 6.427, 6.427], "face": "(110)", "cells_in_the_ending": 1, "outer_planes_before_relaxing": "YNiBi, YNiBi at 2.3 Å", "on_the_relaxed_bare_face": "each element's outermost atom lies at a depth of 0.0 Å for Bi, 0.3 Å for Y and 0.4 Å for Ni", "note": "The lattice lengths are the unstrained crystal's, and the bare levels the strained film's.", "hse06_gap_eV": 0.22, "r2scan_rvv10_gap_without_spin_orbit_coupling_eV": 0.3, "spin_orbit_coupling_included": true, "bare_ionisation_energy_eV": 3.64, "bare_electron_affinity_eV": 3.42}, "fit": "3 cells of YNiBi(110) on 1 of La₂Zr₂O₇(110), with [1-1-2] along [1-10], in 82.2 Å² and 200 atoms; the film is strained by −3.1% and −3.1% in the plane and +2.4% along its normal", "values": {"valence_offset_eV": 4.72, "conduction_offset_eV": -0.61, "work_of_separation_J_per_m2": 0.87, "shortest_distance_across_A": 1.95, "interface_dipole_eV": 1.71, "alignment": "straddling (type I), with the lower conduction edge in YNiBi and the higher valence edge in YNiBi"}, "standard_errors": {}, "definitions": {"valence_offset_eV": "The film's valence edge less the substrate's.", "conduction_offset_eV": "The film's conduction edge less the substrate's.", "work_of_separation_J_per_m2": "The energy to part the interface into two relaxed slabs, with the film still strained.", "shortest_distance_across_A": "The shortest distance between an atom of the substrate and one of the film.", "interface_dipole_eV": "How far joining raises the film's levels against the substrate's, from where a common vacuum level puts them."}, "search": ["the learned potential PET-MAD, with D3's dispersion, relaxed 32 placings, and has a work of separation of 0.88 J/m² for this one", "La₂Zr₂O₇ ends, before relaxing and in one cell of its face, in O₂, LaZr at 0.3 Å, O₂ at 0.7 Å, La₂Zr₂O₆ at 2.2 Å (the cut goes through a plane of O₄, and leaves it partly filled, with O₂)", "YNiBi ends, before relaxing and in one cell of its face, in YNiBi, YNiBi at 2.3 Å"], "other_endings": [], "bonding": "shortest distance across 1.95 Å (Ni–O, the film's atom first); contacts within 1.17 times their covalent radii and 0.7 Å of both atoms' shortest: Ni–O 1.2 per nm² at 1.95 Å, Y–O 4.9 per nm² at 2.21–2.89 Å, Bi–La 1.2 per nm² at 3.04 Å, Ni–La 1.2 per nm² at 3.56 Å", "structure": {"cell_A": [[7.625, 0.0, 0.0], [0.0, 10.784, 0.0], [0.0, 0.0, 56.0]], "symbols": "O O La Zr O O La La Zr Zr O O O O O O O O O O La La Zr Zr O O O O La La Zr Zr O O O O O O O O O O La La Zr Zr O O O O La La Zr Zr O O O O O O O O O O La La Zr Zr O O O O La La Zr Zr O O O O O O O O O O La La Zr Zr O O O O La La Zr Zr O O O O O O O O La Zr O O Y Ni Bi Y Ni Bi Y Ni Bi Y Ni Bi Y Ni Bi Y Ni Bi Y Ni Bi Y Ni Bi Y Ni Bi Y Ni Bi Y Ni Bi Y Ni Bi Y Ni Bi Y Ni Bi Y Ni Bi Y Ni Bi Y Ni Bi Y Ni Bi Y Ni Bi Y Ni Bi Y Ni Bi Y Ni Bi Y Ni Bi Y Ni Bi Y Ni Bi Y Ni Bi Y Ni Bi Y Ni Bi Y Ni Bi Y Ni Bi", "substrate_atoms": 110, "positions_from_the_learned_potential_A": [[5.93, 8.13, 6.55], [1.7, 8.14, 6.55], [3.81, 9.62, 6.78], [7.62, 9.26, 6.87], [1.49, 0.01, 7.1], [6.13, 0.01, 7.1], [1.93, 6.74, 8.55], [5.7, 6.74, 8.55], [1.81, 1.2, 8.72], [5.82, 1.2, 8.72], [3.81, 8.34, 8.59], [0.0, 5.55, 8.7], [0.0, 2.13, 8.64], [3.81, 0.68, 8.42], [0.0, 8.57, 8.71], [3.81, 5.23, 8.63], [1.6, 10.75, 10.24], [2.25, 2.71, 10.09], [5.37, 2.71, 10.09], [6.03, 10.75, 10.24], [7.62, 4.05, 10.39], [3.81, 9.31, 10.63], [7.62, 9.36, 10.62], [3.81, 4.12, 10.4], [6.03, 8.11, 10.88], [5.38, 5.39, 10.91], [2.24, 5.39, 10.9], [1.6, 8.11, 10.88], [5.72, 1.35, 12.44], [1.91, 1.35, 12.44], [5.72, 6.74, 12.44], [1.91, 6.74, 12.44], [0.0, 2.7, 12.44], [3.81, 0.0, 12.44], [3.81, 7.63, 12.44], [0.0, 5.85, 12.44], [3.81, 3.16, 12.44], [0.0, 10.32, 12.44], [5.39, 5.39, 14.02], [6.05, 8.09, 14.02], [1.58, 8.09, 14.02], [2.23, 5.39, 14.02], [3.81, 9.44, 14.34], [0.0, 4.04, 14.34], [3.81, 4.04, 14.34], [0.0, 9.44, 14.34], [2.23, 2.7, 14.67], [1.58, 0.0, 14.67], [6.05, 0.0, 14.67], [5.39, 2.7, 14.67], [1.91, 6.74, 16.25], [5.72, 6.74, 16.25], [1.91, 1.35, 16.25], [5.72, 1.35, 16.25], [3.81, 8.09, 16.25], [0.0, 5.39, 16.25], [0.0, 2.23, 16.25], [3.81, 0.46, 16.25], [0.0, 8.55, 16.25], [3.81, 4.93, 16.25], [1.58, 0.0, 17.83], [2.23, 2.7, 17.83], [5.39, 2.7, 17.83], [6.05, 0.0, 17.83], [0.0, 4.04, 18.16], [3.81, 9.44, 18.16], [0.0, 9.44, 18.16], [3.81, 4.04, 18.16], [6.05, 8.09, 18.48], [5.39, 5.39, 18.48], [2.23, 5.39, 18.48], [1.58, 8.09, 18.48], [5.72, 1.35, 20.06], [1.91, 1.35, 20.06], [5.72, 6.74, 20.06], [1.91, 6.74, 20.06], [0.0, 2.7, 20.06], [3.81, 0.0, 20.06], [3.81, 7.63, 20.06], [0.0, 5.85, 20.06], [3.81, 3.16, 20.06], [0.0, 10.32, 20.06], [5.4, 5.43, 21.67], [6.05, 8.13, 21.59], [1.58, 8.11, 21.69], [2.28, 5.41, 21.59], [3.84, 9.27, 21.86], [0.02, 4.11, 22.01], [3.82, 4.11, 22.04], [7.61, 9.38, 21.93], [2.2, 2.77, 22.29], [1.63, 0.0, 22.32], [6.0, 10.77, 22.36], [5.42, 2.74, 22.39], [1.95, 6.74, 23.92], [5.67, 6.59, 23.9], [1.84, 1.39, 23.71], [5.82, 1.31, 23.81], [3.96, 8.3, 23.97], [0.04, 5.55, 23.75], [0.01, 2.2, 23.94], [3.83, 1.15, 24.25], [7.42, 8.54, 23.88], [3.78, 5.16, 23.86], [1.59, 0.04, 25.25], [6.08, 10.77, 25.49], [3.7, 9.9, 25.69], [0.17, 9.52, 25.6], [7.56, 9.4, 27.56], [1.69, 8.09, 25.94], [7.54, 3.91, 49.29], [4.93, 4.75, 49.11], [5.0, 2.11, 49.45], [3.73, 3.91, 47.0], [1.17, 4.79, 47.01], [6.26, 5.69, 46.97], [7.54, 3.9, 44.66], [4.98, 4.79, 44.66], [4.98, 2.09, 44.66], [3.73, 3.9, 42.34], [1.17, 4.79, 42.34], [6.25, 5.69, 42.34], [7.54, 3.9, 40.01], [4.98, 4.79, 40.01], [4.98, 2.09, 40.01], [3.73, 3.9, 37.69], [1.17, 4.79, 37.69], [6.25, 5.69, 37.69], [7.54, 3.9, 35.36], [4.98, 4.79, 35.36], [4.98, 2.09, 35.36], [3.73, 3.91, 33.01], [1.17, 4.79, 33.02], [6.26, 5.67, 33.06], [7.54, 3.93, 30.63], [4.95, 4.75, 30.69], [5.01, 2.09, 30.7], [3.78, 3.94, 28.39], [1.13, 4.79, 28.51], [6.32, 5.75, 28.04], [2.46, 0.31, 49.29], [7.47, 1.16, 49.11], [7.54, 9.3, 49.45], [6.27, 0.31, 47.0], [3.71, 1.2, 47.01], [1.18, 2.1, 46.97], [2.46, 0.31, 44.66], [7.52, 1.19, 44.66], [7.52, 9.28, 44.66], [6.27, 0.31, 42.34], [3.71, 1.19, 42.34], [1.17, 2.09, 42.34], [2.46, 0.31, 40.01], [7.52, 1.19, 40.01], [7.52, 9.28, 40.01], [6.27, 0.31, 37.69], [3.71, 1.19, 37.69], [1.17, 2.09, 37.69], [2.46, 0.31, 35.36], [7.52, 1.19, 35.36], [7.52, 9.28, 35.36], [6.27, 0.32, 33.03], [3.71, 1.2, 33.05], [1.15, 2.11, 33.04], [2.42, 0.37, 30.75], [7.51, 1.18, 30.65], [7.55, 9.27, 30.78], [6.35, 0.36, 28.26], [3.67, 1.2, 28.55], [1.24, 2.15, 28.2], [5.0, 7.5, 49.29], [2.38, 8.35, 49.11], [2.46, 5.7, 49.45], [1.19, 7.5, 47.0], [6.25, 8.39, 47.01], [3.72, 9.29, 46.97], [5.0, 7.5, 44.66], [2.44, 8.38, 44.66], [2.44, 5.69, 44.66], [1.19, 7.5, 42.34], [6.25, 8.38, 42.34], [3.71, 9.28, 42.34], [5.0, 7.5, 40.01], [2.44, 8.38, 40.01], [2.44, 5.69, 40.01], [1.19, 7.5, 37.69], [6.25, 8.38, 37.69], [3.71, 9.28, 37.69], [5.0, 7.5, 35.36], [2.44, 8.38, 35.36], [2.44, 5.69, 35.36], [1.19, 7.49, 33.06], [6.27, 8.39, 33.06], [3.71, 9.27, 33.05], [5.07, 7.42, 30.74], [2.43, 8.39, 30.77], [2.43, 5.74, 30.67], [1.28, 7.64, 28.11], [6.25, 8.32, 28.53], [3.82, 9.32, 28.71]], "relaxed_positions_A": [[5.93, 8.13, 6.55], [1.7, 8.14, 6.55], [3.81, 9.62, 6.78], [7.62, 9.26, 6.87], [1.49, 0.01, 7.1], [6.13, 0.01, 7.1], [1.93, 6.74, 8.55], [5.7, 6.74, 8.55], [1.81, 1.2, 8.72], [5.82, 1.2, 8.72], [3.81, 8.34, 8.59], [0.0, 5.55, 8.7], [0.0, 2.13, 8.64], [3.81, 0.68, 8.42], [0.0, 8.57, 8.71], [3.81, 5.23, 8.63], [1.6, 10.75, 10.24], [2.25, 2.71, 10.09], [5.37, 2.71, 10.09], [6.03, 10.75, 10.24], [7.62, 4.05, 10.39], [3.81, 9.31, 10.63], [7.62, 9.36, 10.62], [3.81, 4.12, 10.4], [6.03, 8.11, 10.88], [5.38, 5.39, 10.91], [2.24, 5.39, 10.9], [1.6, 8.11, 10.88], [5.72, 1.35, 12.44], [1.91, 1.35, 12.44], [5.72, 6.74, 12.44], [1.91, 6.74, 12.44], [0.0, 2.7, 12.44], [3.81, 0.0, 12.44], [3.81, 7.63, 12.44], [0.0, 5.85, 12.44], [3.81, 3.16, 12.44], [0.0, 10.32, 12.44], [5.39, 5.39, 14.02], [6.05, 8.09, 14.02], [1.58, 8.09, 14.02], [2.23, 5.39, 14.02], [3.81, 9.44, 14.34], [0.0, 4.04, 14.34], [3.81, 4.04, 14.34], [0.0, 9.44, 14.34], [2.23, 2.7, 14.67], [1.58, 0.0, 14.67], [6.05, 0.0, 14.67], [5.39, 2.7, 14.67], [1.91, 6.74, 16.25], [5.72, 6.74, 16.25], [1.91, 1.35, 16.25], [5.72, 1.35, 16.25], [3.81, 8.09, 16.25], [0.0, 5.39, 16.25], [0.0, 2.23, 16.25], [3.81, 0.46, 16.25], [0.0, 8.55, 16.25], [3.81, 4.93, 16.25], [1.58, 0.0, 17.83], [2.23, 2.7, 17.83], [5.39, 2.7, 17.83], [6.05, 0.0, 17.83], [0.0, 4.04, 18.16], [3.81, 9.44, 18.16], [0.0, 9.44, 18.16], [3.81, 4.04, 18.16], [6.05, 8.09, 18.48], [5.39, 5.39, 18.48], [2.23, 5.39, 18.48], [1.58, 8.09, 18.48], [5.72, 1.35, 20.06], [1.91, 1.35, 20.06], [5.72, 6.74, 20.06], [1.91, 6.74, 20.06], [0.0, 2.7, 20.06], [3.81, 0.0, 20.06], [3.81, 7.63, 20.06], [0.0, 5.85, 20.06], [3.81, 3.16, 20.06], [0.0, 10.32, 20.06], [5.38, 5.43, 21.67], [6.05, 8.15, 21.54], [1.59, 8.11, 21.67], [2.27, 5.41, 21.59], [3.83, 9.28, 21.89], [0.01, 4.08, 22.04], [3.82, 4.1, 22.06], [7.62, 9.37, 21.96], [2.19, 2.75, 22.26], [1.63, 0.01, 22.28], [6.01, 10.77, 22.36], [5.42, 2.73, 22.34], [1.92, 6.71, 23.96], [5.66, 6.57, 23.95], [1.84, 1.38, 23.72], [5.82, 1.31, 23.81], [3.91, 8.25, 23.94], [0.01, 5.51, 23.78], [0.01, 2.22, 23.89], [3.82, 1.09, 24.19], [7.44, 8.48, 23.85], [3.77, 5.11, 23.86], [1.54, -0.06, 25.15], [6.09, 10.78, 25.44], [3.69, 9.86, 25.7], [0.12, 9.45, 25.64], [7.69, 9.55, 27.62], [1.67, 8.04, 25.95], [7.61, 3.95, 49.26], [5.0, 4.79, 49.09], [5.07, 2.15, 49.43], [3.8, 3.95, 46.98], [1.24, 4.83, 46.99], [6.33, 5.73, 46.95], [7.61, 3.94, 44.64], [5.05, 4.83, 44.64], [5.05, 2.13, 44.64], [3.8, 3.94, 42.32], [1.24, 4.83, 42.32], [6.32, 5.73, 42.31], [7.61, 3.94, 39.99], [5.05, 4.83, 39.99], [5.05, 2.13, 39.99], [3.8, 3.94, 37.66], [1.24, 4.83, 37.66], [6.32, 5.73, 37.66], [7.61, 3.94, 35.34], [5.05, 4.83, 35.34], [5.05, 2.13, 35.34], [3.79, 3.95, 32.99], [1.24, 4.82, 32.99], [6.33, 5.7, 33.01], [7.63, 3.96, 30.6], [5.02, 4.79, 30.67], [5.06, 2.15, 30.67], [3.79, 3.96, 28.39], [1.21, 4.85, 28.49], [6.32, 5.74, 28.01], [2.53, 0.35, 49.26], [7.54, 1.2, 49.09], [7.61, 9.34, 49.43], [6.34, 0.35, 46.98], [3.78, 1.24, 46.99], [1.25, 2.14, 46.95], [2.53, 0.35, 44.64], [7.59, 1.23, 44.64], [7.59, 9.32, 44.64], [6.34, 0.35, 42.32], [3.78, 1.23, 42.32], [1.24, 2.13, 42.31], [2.53, 0.35, 39.99], [7.59, 1.23, 39.99], [7.59, 9.32, 39.99], [6.34, 0.35, 37.66], [3.78, 1.23, 37.66], [1.24, 2.13, 37.66], [2.53, 0.35, 35.34], [7.59, 1.23, 35.34], [7.59, 9.32, 35.34], [6.33, 0.34, 33.02], [3.77, 1.24, 33.03], [1.21, 2.15, 33.01], [2.48, 0.41, 30.72], [7.53, 1.2, 30.69], [7.6, 9.29, 30.74], [6.38, 0.41, 28.28], [3.7, 1.25, 28.52], [1.25, 2.2, 28.04], [5.07, 7.54, 49.26], [2.45, 8.39, 49.09], [2.52, 5.74, 49.43], [1.25, 7.54, 46.98], [6.32, 8.43, 46.99], [3.79, 9.33, 46.95], [5.07, 7.54, 44.64], [2.51, 8.42, 44.64], [2.51, 5.73, 44.64], [1.26, 7.54, 42.32], [6.32, 8.42, 42.32], [3.78, 9.32, 42.31], [5.07, 7.54, 39.99], [2.51, 8.42, 39.99], [2.51, 5.73, 39.99], [1.26, 7.54, 37.66], [6.32, 8.42, 37.66], [3.78, 9.32, 37.66], [5.07, 7.54, 35.34], [2.51, 8.42, 35.34], [2.51, 5.73, 35.34], [1.26, 7.53, 33.04], [6.33, 8.42, 33.03], [3.78, 9.31, 33.02], [5.15, 7.46, 30.69], [2.51, 8.43, 30.79], [2.51, 5.8, 30.64], [1.29, 7.67, 28.16], [6.25, 8.37, 28.21], [3.85, 9.33, 28.68]], "largest_force_eV_per_A": 0.03}, "notes_on_the_results": {"warnings": ["La₂Zr₂O₇'s bare levels, and so the dipole, are those of its partly filled plane, and may be far from a real surface's. So may the line-up, where the crystals hardly bond.", "In the slab of YNiBi, the elements' potentials have shifted from the bulk's by amounts that differ by 0.26 eV, and their mean places its edges.", "The joined cell has next to no gap in r²SCAN, so the offsets depend on how the states there are filled.", "The joined cell has rearranged, moving an atom of O in La₂Zr₂O₇ by 2.7 Å, and another search could end elsewhere."]}, "run_times": ["structure search with the learned potential PET-MAD and D3 (200 atoms): 382 s on 16 vCPUs (AMD EPYC).", "r²SCAN+rVV10 potentials and edges of a bulk crystal in our DFT code, 2 runs (3 to 22 atoms): 9 to 10 s each on 16 vCPUs (AMD EPYC).", "HSE06 band edges of a bulk crystal in our DFT code (22 atoms): 13 s on 60 vCPUs (AMD EPYC).", "HSE06 band edges of a bulk crystal in our DFT code (3 atoms): 12 s on 16 vCPUs (AMD EPYC).", "r²SCAN+rVV10 relaxation of a slab in our DFT code, 3 runs (90 to 200 atoms): 64 to 1,091 s each on 16 vCPUs (AMD EPYC, Intel Xeon).", "r²SCAN+rVV10 single point of a slab in our DFT code, 3 runs (90 to 200 atoms): 85 to 483 s each on 16 vCPUs (AMD EPYC, Intel Xeon)."]}